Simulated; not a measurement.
{"subject": "Diffusion of S along the coincidence interface of Cu(111) with C-terminated 3C-SiC(-1-1-1)", "series": ["Solutes and the host's own atoms diffusing along the coincidence interface of Cu(111) with C-terminated 3C-SiC(-1-1-1), in which the moving element changes", "Diffusion of S along interfaces of Cu (fcc), in which the liner or cap changes"], "method": "Plane-wave PAW r²SCAN, at a cutoff of 450 eV, with no spin–orbit coupling, zero-point energy, tunnelling or entropy. The periodic cell has 163 sites and one defect, 9.1 Å from its images. Its size is fixed, as are the atoms at its second interface, 14.4 Å away through the Cu and 10.3 Å on the other side. The perfect crystal's cell has 108 sites, and meshes that are about as dense. A learned potential proposed the defect's forms and the hops between them, some of several atoms at once, from 4.5 Å into the Cu, where heights are negative, to 1.0 Å beyond the interface. The guest wasn't tried on the sites of the SiC or inside that, where it may lie lower. An optimiser of ours then relaxed on r²SCAN's forces the forms that might be lowest, and the forms and saddles of the lowest routes, aiming at 0.03 eV/Å, on 6 k-points and with a Gaussian smearing of 0.25 eV. Those runs had no spin. It passed by those of the host's hops that the potential, corrected by the case's DFT results, put about 0.3 eV or more under their route's top. For some lesser hop it found only a path that stays under the route's top, and no saddle. Hops in which atoms pass from site to site in a ring round the cell were left out. Each relaxed hop was traced from end to end, in steps that move no atom by more than about 1 Å, so a short one may have no points but its ends and its top. No frequencies were calculated. Each energy is a single point on 34 k-points, with a search for lower electronic states, extrapolated from a smearing of 0.15 eV. There the program solves a few k-points and interpolates to the rest, and the search's trials take a coarser mesh. The other methods are such single points on r²SCAN's deciding structures, on 34 k-points, scaled to their own volume of Cu: PBEsol (390 eV, lengths × 0.9964) and RPBE (390 eV, lengths × 1.0269). Lengths, charges and moments are r²SCAN's. A route is a chain of hops that carries S on without end, at least partly along the named direction, and its migration barrier is its highest point over that defect's lowest form. A guest and its vacancy or extra atom travel together, within about half the cell's width, so routes on which they part are left out. Each activation energy counts from the lowest state in its own cell, so where the interface binds the mover it can have a higher one than the crystal and still carry more. An activation energy adds the cost of forming that defect from the lowest state of S in the same cell, with the host's atoms taken from or given to the perfect crystal.", "known_errors": "In random cases without a gap, a second search, twice as hard and on another potential, changed the easiest direction's value by 0.03 eV on average (2% of the mean value), and by over 0.1 eV in 4 of 32, and the other direction's by 0.02 eV on average (1% of the mean value), and by over 0.1 eV in 3 of 32. In tests, mostly of metals' grain boundaries, a new search in a cell of about twice the area changed the easiest direction's value by 0.15 eV on average (8% of the mean value), and by over 0.1 eV in 7 of 12, and the other direction's by 0.13 eV on average (6% of the mean value), and by over 0.1 eV in 3 of 11. One ordered boundary or interface at 0 K isn't a real one, which is more disordered and has many routes.", "lab_check": "This sort missed its lab check, of activation energies along wires' interfaces. Differences between liners or caps were off by 0.39 eV, or 128% of their measured size. Real liners and caps are often amorphous, and ours are crystals.", "clean_interface": {"method": "r²SCAN", "surface_cells_of_wire_and_partner": [13, 9], "angle_between_their_shortest_lattice_vectors_deg": 13.9, "wire_strain_percent": 0, "partner_principal_strains_percent": [-1.4, -1.4], "wire_thickness_A": 14.4, "partner_thickness_A": 10.3, "wire_atoms_in_a_full_layer": 13, "wire_atoms_added_at_the_interface": 0, "wires_outer_layers": [{"atoms": 13, "spacing_from_the_partners_first_layer_A": 1.86}], "pairs_across_the_interface": {"Cu-C": {"shortest_A": 1.98, "within_2.5_A": {"pairs_per_nm2": 26.4, "mean_A": 2.25}}, "Cu-Si": {"shortest_A": 2.51, "within_2.92_A": {"pairs_per_nm2": 16.7, "mean_A": 2.69}}}, "work_of_separation_J_m2": 3.07, "work_of_parting_one_layer_within_the_wire_J_m2": 3.39, "found_by": "learned potentials' searches over translations and the number of the wire's atoms, with the lowest forms relaxed in r²SCAN. The orientation and termination were chosen, and the interface was kept sharp."}, "doubts": ["Some of these results are doubtful; see the notes after them."], "in_the_perfect_crystal": [{"defect": "S on a site", "searched": {"PET-MAD": {"starts": 5, "forms": 1}, "r²SCAN": {"forms": 1}}, "forms": [{"form": "A", "S": {"neighbours_A": {"Cu": [2.55, 2.55, 2.55, 2.56, 2.56, 2.56, 2.56, 2.56, 2.57, 2.57, 2.57, 2.57]}, "next_atom_beyond_those_A": 3.59, "Voronoi_volume_A3": 11.9, "from_the_nearest_Cu_site_A": 0.01, "Bader_charge_e": -0.75}, "over_the_lowest_form_eV": {"r²SCAN": 0.0}}], "lowest_form_over_the_lowest_state_of_S_here_eV": {"r²SCAN": 0.0, "PBEsol": 0.0, "RPBE": 0.0}}, {"defect": "S in place of Cu, with one Cu vacancy", "searched": {"PET-MAD": {"starts": 20, "forms": 5, "paths": 9}, "r²SCAN": {"forms": 1, "paths": 2}}, "forms": [{"form": "A", "S": {"neighbours_A": {"Cu": [2.4, 2.4, 2.41, 2.41, 2.55, 2.58, 2.7, 2.71, 2.72, 2.72, 2.81]}, "next_atom_beyond_those_A": 3.39, "Voronoi_volume_A3": 13.1, "from_the_nearest_Cu_site_A": 0.29, "Bader_charge_e": -0.74}, "emptiest_Cu_site_before_it_was_emptied": {"neighbours_A": {"Cu": [2.53, 2.53, 2.53, 2.53, 2.53, 2.53, 2.53, 2.53, 2.53, 2.53, 2.53, 2.53]}, "next_atom_beyond_those_A": 3.58, "Voronoi_volume_A3": 11.4}, "nearest_atom_to_that_site_now_A": 2.24, "S_to_that_A": 2.24, "over_the_lowest_form_eV": {"r²SCAN": 0.0}}], "lowest_form_over_the_lowest_state_of_S_here_eV": {"r²SCAN": 0.73, "PBEsol": 0.87, "RPBE": 0.64}, "main_hops": [{"hop": 1, "between_forms": ["A", "A"], "atoms_that_move_A": [["S", 1.96]], "S_at_the_top": {"neighbours_A": {"Cu": [2.25, 2.26, 2.29, 2.29]}, "next_atom_beyond_those_A": 2.73, "Voronoi_volume_A3": 14.4, "Bader_charge_e": -0.71}, "top_over_its_two_ends_eV": {"r²SCAN": [0.2, 0.2]}, "top_over_the_lowest_form_eV": {"r²SCAN": 0.2}}, {"hop": 2, "between_forms": ["A", "A"], "atoms_that_move_A": [["Cu", 2.5]], "Cu_at_the_top": {"neighbours_A": {"S": [2.25], "Cu": [2.34, 2.36, 2.36, 2.75, 2.75, 2.75, 2.76]}, "next_atom_beyond_those_A": 3.29, "Voronoi_volume_A3": 14.5, "Bader_charge_e": 0.2}, "top_over_its_two_ends_eV": {"r²SCAN": [0.74, 0.74]}, "top_over_the_lowest_form_eV": {"r²SCAN": 0.74}}], "lowest_route_in_any_direction": {"hops_in_a_repeat": 4, "repeat_A": 2.53, "highest_hop": 2, "migration_barrier_eV": {"r²SCAN": 0.74, "PBEsol": 0.74, "RPBE": 0.64}}}, {"defect": "S as an interstitial, or on a site beside an interstitial Cu atom", "not_calculated": "The learned potential put this defect's forms, and any routes that it found, over 1 eV above another's."}], "at_the_interface": [{"defect": "S on a site", "searched": {"PET-MAD": {"starts": 26, "forms": 10}, "r²SCAN": {"forms": 4}}, "forms": [{"form": "A", "S": {"height_A": -0.72, "neighbours_A": {"C": [1.8]}, "next_atom_beyond_those_A": 2.53, "Voronoi_volume_A3": 11.8, "from_the_nearest_Cu_site_A": 0.28, "Bader_charge_e": -0.44}, "over_the_lowest_form_eV": {"r²SCAN": 0.0}}], "lowest_form_over_the_lowest_state_of_S_here_eV": {"r²SCAN": 0.0, "PBEsol": 0.0, "RPBE": 0.0}}, {"defect": "S in place of Cu, with one Cu vacancy", "searched": {"PET-MAD": {"starts": 240, "forms": 206, "paths": 536}, "r²SCAN": {"forms": 14, "paths": 8, "further_tops_looked_at": 23}}, "forms": [{"form": "A", "S": {"height_A": -0.81, "neighbours_A": {"C": [1.82]}, "next_atom_beyond_those_A": 2.34, "Voronoi_volume_A3": 13.5, "from_the_nearest_Cu_site_A": 0.54, "Bader_charge_e": -0.44}, "emptiest_Cu_site_before_it_was_emptied": {"height_A": -0.91, "neighbours_A": {"C": [2.29, 2.49, 2.94], "Cu": [2.43, 2.47, 2.47, 2.52, 2.55, 2.56, 2.57, 2.57, 2.61], "Si": [2.51]}, "next_atom_beyond_those_A": 3.51, "Voronoi_volume_A3": 11.3}, "nearest_atom_to_that_site_now_A": 1.91, "S_to_that_A": 1.91, "over_the_lowest_form_eV": {"r²SCAN": 0.0}}, {"form": "B", "S": {"height_A": -0.79, "neighbours_A": {"C": [1.81]}, "next_atom_beyond_those_A": 2.27, "Voronoi_volume_A3": 12.6, "from_the_nearest_Cu_site_A": 0.62, "Bader_charge_e": -0.45}, "emptiest_Cu_site_before_it_was_emptied": {"height_A": -0.91, "neighbours_A": {"C": [2.29, 2.49, 2.94], "Cu": [2.43, 2.47, 2.47, 2.52, 2.55, 2.56, 2.57, 2.57, 2.61], "Si": [2.51]}, "next_atom_beyond_those_A": 3.51, "Voronoi_volume_A3": 11.3}, "nearest_atom_to_that_site_now_A": 2.14, "S_to_that_A": 2.46, "over_the_lowest_form_eV": {"r²SCAN": 0.04}}, {"form": "C", "S": {"height_A": -0.74, "neighbours_A": {"C": [1.81]}, "next_atom_beyond_those_A": 2.28, "Voronoi_volume_A3": 12.3, "from_the_nearest_Cu_site_A": 0.59, "Bader_charge_e": -0.45}, "emptiest_Cu_site_before_it_was_emptied": {"height_A": -0.91, "neighbours_A": {"C": [2.29, 2.49, 2.94], "Cu": [2.43, 2.47, 2.47, 2.52, 2.55, 2.56, 2.57, 2.57, 2.61], "Si": [2.51]}, "next_atom_beyond_those_A": 3.51, "Voronoi_volume_A3": 11.3}, "nearest_atom_to_that_site_now_A": 2.22, "S_to_that_A": 2.93, "over_the_lowest_form_eV": {"r²SCAN": 0.18}}, {"form": "D", "S": {"height_A": -0.8, "neighbours_A": {"C": [1.82]}, "next_atom_beyond_those_A": 2.39, "Voronoi_volume_A3": 13.3, "from_the_nearest_Cu_site_A": 0.53, "Bader_charge_e": -0.44}, "emptiest_Cu_site_before_it_was_emptied": {"height_A": -0.96, "neighbours_A": {"C": [2.04], "Cu": [2.42, 2.47, 2.5, 2.54, 2.55, 2.56, 2.56, 2.56, 2.57], "Si": [2.71]}, "next_atom_beyond_those_A": 3.01, "Voronoi_volume_A3": 11.3}, "nearest_atom_to_that_site_now_A": 1.91, "S_to_that_A": 2.38, "over_the_lowest_form_eV": {"r²SCAN": 0.38}}], "lowest_form_over_the_lowest_state_of_S_here_eV": {"r²SCAN": 0.44, "PBEsol": 0.6, "RPBE": 0.37}, "main_hops": [{"hop": 1, "between_forms": ["B", "one that isn't listed"], "atoms_that_move_A": [["Cu", 2.55], ["S", 2.37]], "S_at_the_top": {"height_A": -1.47, "neighbours_A": {"Cu": [2.18, 2.22, 2.3, 2.31, 2.4, 2.63, 2.71]}, "next_atom_beyond_those_A": 2.9, "Voronoi_volume_A3": 12.8, "Bader_charge_e": -0.62}, "top_over_the_lowest_form_eV": {"r²SCAN": 1.56}}, {"hop": 2, "between_forms": ["D", "C"], "atoms_that_move_A": [["S", 2.91], ["Cu", 2.7], ["Cu", 1.0], ["Cu", 0.82], ["Cu", 0.8]], "S_at_the_top": {"height_A": -1.57, "neighbours_A": {"Cu": [2.15, 2.2, 2.22, 2.27, 2.56, 2.58]}, "next_atom_beyond_those_A": 3.01, "Voronoi_volume_A3": 13.0, "Bader_charge_e": -0.64}, "top_over_its_two_ends_eV": {"r²SCAN": [1.22, 1.42]}, "top_over_the_lowest_form_eV": {"r²SCAN": 1.6}}], "lowest_route_along_[-101]": {"highest_hop": 2, "migration_barrier_eV": {"r²SCAN": 1.6, "PBEsol": 1.61, "RPBE": 1.25}}, "lowest_route_along_[1-21]": {"highest_hop": 2, "migration_barrier_eV": {"r²SCAN": 1.6, "PBEsol": 1.61, "RPBE": 1.25}}}, {"defect": "S as an interstitial, or on a site beside an interstitial Cu atom", "not_calculated": "The learned potential put this defect's forms, and any routes that it found, over 1 eV above another's."}], "result": {"in the perfect crystal": {"carried_in_r²SCAN_by": "S in place of Cu, with one Cu vacancy", "activation_energy_eV": {"r²SCAN": 1.47, "PBEsol": 1.61, "RPBE": 1.28}}, "along [-101]": {"carried_in_r²SCAN_by": "S in place of Cu, with one Cu vacancy", "activation_energy_eV": {"r²SCAN": 2.04, "PBEsol": 2.22, "RPBE": 1.62}}, "along [1-21]": {"carried_in_r²SCAN_by": "S in place of Cu, with one Cu vacancy", "activation_energy_eV": {"r²SCAN": 2.04, "PBEsol": 2.22, "RPBE": 1.62}}, "segregation_energy_eV_negative_if_bound": {"r²SCAN": -1.04, "PBEsol": -0.97, "RPBE": -0.96}, "easiest_top_over_the_lowest_state_in_the_perfect_crystal_eV": {"r²SCAN": 1.0, "PBEsol": 1.24, "RPBE": 0.66}, "easiest_direction_less_the_perfect_crystal_eV": {"r²SCAN": 0.56, "PBEsol": 0.61, "RPBE": 0.34}, "agreement": "The methods agree on the sign. In r²SCAN, PBEsol and RPBE the activation energy is higher along the interface. They span 0.27 eV, or 44% of the largest.", "with_the_segregation_energy_counted": {"about": "That difference plus the segregation energy is the change in the activation energy of the flux of S, while it's dilute and in equilibrium with the perfect crystal. A strongly bound one soon fills its sites, and then gains less.", "easiest_direction_less_the_perfect_crystal_eV": {"r²SCAN": -0.47, "PBEsol": -0.37, "RPBE": -0.62}, "agreement": "The methods agree on the sign. In r²SCAN, PBEsol and RPBE that flux has a lower activation energy along the interface. They span 0.25 eV, or 40% of the largest."}, "log10_rates": {"about": "The common logarithm of (kT/h) exp(−E/kT), per second, with that activation energy as E. The prefactor is assumed, and entropies and correlation are left out, so it may be off by a few powers of ten.", "at_100_C": {"easiest direction": {"r²SCAN": -14.7, "PBEsol": -17.1, "RPBE": -9.0, "spread": 8.1}, "perfect crystal": {"r²SCAN": -7.0, "PBEsol": -8.9, "RPBE": -4.4, "spread": 4.5}}, "at_400_C": {"easiest direction": {"r²SCAN": -2.1, "PBEsol": -3.5, "RPBE": 1.0, "spread": 4.5}, "perfect crystal": {"r²SCAN": 2.1, "PBEsol": 1.1, "RPBE": 3.6, "spread": 2.5}}}}, "structures": {"of": "S in place of Cu, with one Cu vacancy, at the interface, relaxed in r²SCAN", "cell_A": [[8.8487, 2.1895, 0.0], [-6.3205, 6.5684, 0.0], [0.0, 0.0, 24.6943]], "interface_at_z_A": 12.35, "symbols": "C C C C C C C C C Si Si Si Si Si Si Si Si Si Cu Cu Cu Cu Cu Cu Cu Cu Cu Cu Cu Cu Cu C C C C C C C C C Si Si Si Si Si Si Si Si Si C C C C C C C C C Si Si Si Si Si Si Si Si Si C C C C C C C C C Si Si Si Si Si Si Si Si Si Cu Cu Cu Cu Cu Cu Cu Cu Cu Cu Cu Cu Cu Cu Cu Cu Cu Cu Cu Cu Cu Cu Cu Cu Cu Cu Cu Cu Cu Cu Cu Cu Cu Cu Cu Cu Cu Cu Cu Cu Cu Cu Cu Cu Cu Cu Cu Cu Cu Cu Cu Cu Cu Cu Cu Cu Cu Cu Cu Cu Cu Cu Cu Cu Cu Cu Cu Cu Cu Cu Cu Cu Cu Cu Cu Cu S", "lowest_form_A": [[4.63, 6.55, 20.83], [0.0, 0.0, 20.83], [1.68, 5.85, 20.83], [-2.1, 2.19, 20.83], [5.89, 1.47, 20.83], [-1.26, 5.11, 20.84], [3.79, 3.65, 20.83], [-3.38, 7.29, 20.83], [0.86, 2.93, 20.83], [-2.52, 3.89, 21.5], [-4.64, 6.06, 21.48], [3.36, 5.35, 21.5], [-0.4, 1.71, 21.48], [1.25, 7.56, 21.48], [0.43, 4.63, 21.5], [5.48, 3.18, 21.5], [-1.69, 6.81, 21.5], [2.54, 2.43, 21.5], [5.08, 4.35, 23.7], [3.79, 6.54, 23.66], [0.0, 0.0, 23.53], [-1.2, 2.2, 23.7], [-2.51, 4.33, 23.79], [-3.81, 6.51, 23.7], [1.3, 2.2, 23.66], [0.04, 4.42, 23.79], [-1.32, 6.58, 23.79], [3.76, 2.18, 23.7], [2.54, 4.41, 23.7], [1.23, 6.62, 23.7], [6.3, 2.21, 23.66], [-0.42, 7.99, 13.28], [3.79, 3.63, 13.24], [2.96, 0.74, 13.29], [1.69, 5.8, 13.24], [0.83, 2.89, 13.35], [-0.0, -0.02, 13.33], [-1.3, 5.12, 13.21], [6.73, 4.37, 13.28], [-4.21, 4.37, 13.29], [1.27, 7.51, 13.87], [5.48, 3.14, 13.87], [-1.7, 6.8, 13.9], [3.37, 5.34, 13.87], [2.55, 2.41, 13.92], [-4.64, 6.08, 13.88], [0.38, 4.65, 13.83], [-0.46, 1.66, 13.92], [-2.53, 3.89, 13.88], [5.47, 3.15, 15.78], [3.37, 5.34, 15.78], [2.53, 2.43, 15.8], [1.26, 7.52, 15.79], [0.41, 4.62, 15.76], [-0.43, 1.7, 15.81], [-1.69, 6.8, 15.8], [-2.53, 3.89, 15.79], [-4.63, 6.08, 15.79], [7.16, 2.66, 16.41], [5.06, 4.86, 16.4], [4.21, 1.94, 16.42], [2.95, 7.05, 16.41], [2.1, 4.14, 16.4], [1.26, 1.2, 16.42], [-0.0, 6.32, 16.41], [-0.85, 3.4, 16.41], [-2.95, 5.59, 16.42], [5.06, 4.86, 18.3], [2.95, 7.05, 18.31], [2.1, 4.14, 18.3], [7.16, 2.67, 18.31], [-0.0, 6.32, 18.31], [-0.84, 3.4, 18.31], [4.21, 1.94, 18.31], [-2.95, 5.59, 18.32], [1.26, 1.21, 18.31], [-2.1, 2.19, 18.93], [4.63, 6.56, 18.93], [3.79, 3.65, 18.93], [-0.0, -0.0, 18.93], [1.68, 5.84, 18.93], [0.85, 2.92, 18.93], [5.9, 1.46, 18.94], [-1.26, 5.11, 18.94], [-3.37, 7.29, 18.94], [6.33, 3.68, 1.09], [5.05, 5.84, 1.12], [-5.06, 5.84, 1.05], [0.03, 1.47, 1.05], [-1.24, 3.66, 1.12], [-2.53, 5.84, 1.12], [2.55, 1.46, 1.09], [1.29, 3.65, 1.11], [0.01, 5.87, 1.12], [5.07, 1.5, 1.11], [3.8, 3.66, 1.11], [2.52, 5.85, 1.09], [1.27, 8.06, 1.05], [7.61, 2.95, 3.13], [-2.51, 2.95, 3.17], [-3.78, 5.13, 3.16], [1.28, 0.75, 3.13], [0.03, 2.93, 3.16], [-1.24, 5.14, 3.18], [-2.5, 7.32, 3.17], [2.56, 2.94, 3.17], [1.28, 5.13, 3.17], [0.02, 7.34, 3.16], [5.08, 2.96, 3.17], [3.8, 5.13, 3.17], [2.54, 7.33, 3.13], [-2.5, 4.42, 5.22], [-3.76, 6.6, 5.22], [1.3, 2.22, 5.22], [0.03, 4.41, 5.23], [-1.23, 6.61, 5.22], [3.83, 2.22, 5.23], [2.55, 4.4, 5.24], [1.29, 6.6, 5.21], [6.35, 2.23, 5.21], [5.08, 4.42, 5.22], [3.81, 6.61, 5.2], [0.03, 0.04, 5.2], [-1.24, 2.23, 5.22], [-1.24, 3.7, 7.3], [-2.48, 5.9, 7.28], [2.58, 1.51, 7.29], [1.3, 3.68, 7.31], [0.04, 5.88, 7.29], [5.11, 1.52, 7.29], [3.84, 3.7, 7.29], [2.57, 5.88, 7.28], [1.31, 8.07, 7.26], [6.35, 3.71, 7.28], [5.08, 5.9, 7.28], [-5.02, 5.88, 7.26], [0.04, 1.51, 7.28], [-0.01, 2.99, 9.34], [-1.21, 5.18, 9.36], [-2.43, 7.38, 9.38], [2.6, 2.97, 9.34], [1.31, 5.16, 9.33], [0.08, 7.33, 9.35], [5.11, 2.99, 9.38], [3.83, 5.18, 9.36], [2.6, 7.37, 9.34], [7.61, 2.96, 9.32], [-2.54, 3.01, 9.35], [-3.72, 5.21, 9.36], [1.33, 0.77, 9.29], [-1.11, 6.54, 11.49], [3.83, 2.28, 11.5], [2.55, 4.44, 11.43], [1.42, 6.56, 11.37], [6.37, 2.13, 11.4], [5.07, 4.43, 11.48], [3.95, 6.67, 11.39], [0.09, 0.11, 11.35], [-1.39, 2.22, 11.36], [-2.4, 4.52, 11.43], [-3.7, 6.75, 11.38], [0.9, 2.7, 11.54]], "top_of_the_easiest_route_A": [[4.63, 6.55, 20.83], [0.0, 0.0, 20.83], [1.68, 5.85, 20.83], [-2.1, 2.19, 20.83], [5.89, 1.47, 20.83], [-1.26, 5.11, 20.84], [3.79, 3.65, 20.83], [-3.38, 7.29, 20.83], [0.86, 2.93, 20.83], [-2.52, 3.89, 21.5], [-4.64, 6.06, 21.48], [3.36, 5.35, 21.5], [-0.4, 1.71, 21.48], [1.25, 7.56, 21.48], [0.43, 4.63, 21.5], [5.48, 3.18, 21.5], [-1.69, 6.81, 21.5], [2.54, 2.43, 21.5], [5.08, 4.35, 23.7], [3.79, 6.54, 23.66], [0.0, 0.0, 23.53], [-1.2, 2.2, 23.7], [-2.51, 4.33, 23.79], [-3.81, 6.51, 23.7], [1.3, 2.2, 23.66], [0.04, 4.42, 23.79], [-1.32, 6.58, 23.79], [3.76, 2.18, 23.7], [2.54, 4.41, 23.7], [1.23, 6.62, 23.7], [6.3, 2.21, 23.66], [-0.46, 8.08, 13.32], [3.76, 3.69, 13.28], [2.94, 0.78, 13.25], [1.64, 5.89, 13.35], [0.8, 3.0, 13.29], [-0.04, 0.04, 13.36], [-1.31, 5.15, 13.28], [6.65, 4.46, 13.26], [-4.26, 4.44, 13.34], [1.23, 7.59, 13.91], [5.44, 3.22, 13.9], [-1.72, 6.85, 13.9], [3.33, 5.4, 13.89], [2.47, 2.48, 13.84], [-4.67, 6.15, 13.89], [0.38, 4.67, 13.9], [-0.48, 1.77, 13.8], [-2.58, 3.95, 13.93], [5.45, 3.2, 15.8], [3.35, 5.39, 15.8], [2.5, 2.47, 15.77], [1.23, 7.58, 15.82], [0.39, 4.67, 15.81], [-0.46, 1.75, 15.76], [-1.71, 6.85, 15.8], [-2.55, 3.94, 15.82], [-4.65, 6.13, 15.8], [7.14, 2.72, 16.41], [5.03, 4.9, 16.43], [4.18, 1.98, 16.41], [2.93, 7.1, 16.41], [2.08, 4.17, 16.41], [1.23, 1.26, 16.39], [-0.02, 6.36, 16.43], [-0.86, 3.44, 16.42], [-2.98, 5.64, 16.43], [5.04, 4.88, 18.32], [2.94, 7.08, 18.31], [2.09, 4.16, 18.31], [7.15, 2.7, 18.31], [-0.02, 6.35, 18.32], [-0.85, 3.43, 18.32], [4.19, 1.97, 18.31], [-2.96, 5.62, 18.32], [1.25, 1.24, 18.3], [-2.11, 2.21, 18.94], [4.62, 6.58, 18.94], [3.78, 3.67, 18.93], [-0.01, 0.02, 18.92], [1.67, 5.86, 18.93], [0.84, 2.94, 18.93], [5.88, 1.49, 18.93], [-1.28, 5.13, 18.94], [-3.39, 7.32, 18.93], [6.38, 3.61, 1.09], [5.1, 5.78, 1.11], [-5.01, 5.77, 1.05], [0.07, 1.39, 1.03], [-1.2, 3.59, 1.11], [-2.48, 5.78, 1.13], [2.6, 1.39, 1.09], [1.34, 3.58, 1.09], [0.05, 5.8, 1.12], [5.11, 1.43, 1.12], [3.85, 3.59, 1.11], [2.57, 5.78, 1.08], [1.31, 7.99, 1.05], [7.69, 2.81, 3.12], [-2.43, 2.82, 3.16], [-3.7, 5.01, 3.16], [1.37, 0.61, 3.12], [0.11, 2.79, 3.12], [-1.16, 5.01, 3.17], [-2.42, 7.19, 3.18], [2.65, 2.8, 3.15], [1.37, 4.99, 3.13], [0.1, 7.2, 3.16], [5.16, 2.82, 3.18], [3.89, 5.01, 3.15], [2.62, 7.18, 3.12], [-2.39, 4.24, 5.21], [-3.64, 6.42, 5.24], [1.43, 2.01, 5.17], [0.16, 4.2, 5.17], [-1.1, 6.41, 5.24], [3.95, 2.03, 5.25], [2.7, 4.22, 5.18], [1.42, 6.38, 5.19], [6.48, 2.03, 5.21], [5.21, 4.23, 5.23], [3.95, 6.42, 5.22], [0.15, -0.19, 5.17], [-1.12, 2.02, 5.17], [-1.1, 3.44, 7.21], [-2.31, 5.65, 7.31], [2.72, 1.25, 7.33], [1.52, 3.45, 7.16], [0.21, 5.58, 7.27], [5.27, 1.25, 7.32], [4.01, 3.44, 7.3], [2.76, 5.62, 7.26], [1.46, 7.76, 7.22], [6.5, 3.44, 7.27], [5.27, 5.65, 7.3], [-4.85, 5.64, 7.31], [0.19, 1.21, 7.18], [0.33, 2.74, 9.04], [-0.99, 4.82, 9.36], [-2.28, 7.04, 9.42], [2.79, 2.66, 9.39], [1.58, 4.82, 9.32], [0.24, 6.95, 9.34], [5.25, 2.65, 9.41], [4.1, 4.86, 9.37], [2.8, 7.0, 9.35], [7.72, 2.52, 9.21], [-2.26, 2.65, 9.38], [-3.5, 4.88, 9.4], [1.48, 0.48, 9.39], [0.58, 3.65, 11.37], [-0.96, 6.08, 11.44], [4.04, 1.84, 11.57], [3.0, 4.06, 11.42], [1.58, 6.09, 11.38], [6.49, 1.71, 11.41], [5.47, 4.08, 11.51], [4.2, 6.33, 11.41], [0.19, -0.4, 11.42], [-2.1, 3.98, 11.53], [-3.55, 6.34, 11.46], [-0.33, 1.66, 10.78]]}, "notes_on_the_results": {"doubts": ["For S in place of Cu, with one Cu vacancy, at the interface: at its highest point in either direction the two sides have sheared by 0.4 Å, which one defect couldn't do to a wide interface, so that barrier may depend on the cell's width.", "For S in place of Cu, with one Cu vacancy, at the interface: its highest hop along [-101] moves 5 atoms at once, by 8.2 Å in all, in a cell only 9.1 Å wide, so its barrier may depend on that width.", "For S in place of Cu, with one Cu vacancy, at the interface: its highest hop along [1-21] moves 5 atoms at once, by 8.2 Å in all, in a cell only 9.1 Å wide, so its barrier may depend on that width."]}, "run_times": ["search for forms and paths on the learned potential PET-MAD, 19 runs (107 to 163 atoms): 2 to 5,277 s each on 8 vCPUs (AMD EPYC, Intel Xeon).", "search for forms and paths on the learned potential PET-MAD, 2 runs (162 to 164 atoms): 3,992 to 8,731 s each on 16 vCPUs (AMD EPYC, Intel Xeon).", "force constants on the learned potential PET-MAD, from which DFT's optimiser starts, 10 runs (162 to 163 atoms): 69 to 263 s each on 8 vCPUs (AMD EPYC, Intel Xeon).", "r²SCAN relaxations of forms, paths and saddles in the DFT code, 17 runs (162 to 163 atoms): 16 to 142 s each on one H100.", "r²SCAN single point, with a search for lower electronic states, in the DFT code, 9 runs (107 to 163 atoms): 41 to 50 s each on one H100.", "PBEsol stresses of the perfect crystal, for its lattice, in the DFT code (1 atoms): 4 s on 16 vCPUs (AMD EPYC).", "PBEsol single point, with a search for lower electronic states, in the DFT code, 5 runs (162 to 163 atoms): 24 to 30 s each on one H100.", "RPBE stresses of the perfect crystal, for its lattice, in the DFT code (1 atoms): 5 s on 16 vCPUs (AMD EPYC).", "RPBE single point, with a search for lower electronic states, in the DFT code, 5 runs (162 to 163 atoms): 25 to 31 s each on one H100.", "PBEsol single point, with a search for lower electronic states, in the DFT code (163 atoms): 26 s on one H200.", "RPBE single point, with a search for lower electronic states, in the DFT code (163 atoms): 27 s on one H200.", "r²SCAN relaxations of forms, paths and saddles in the DFT code, 4 runs (107 to 108 atoms): 102 to 197 s each on 8 vCPUs (AMD EPYC).", "r²SCAN single point, with a search for lower electronic states, in the DFT code, 3 runs (107 to 108 atoms): 30 to 33 s each on one H200.", "PBEsol single point, with a search for lower electronic states, in the DFT code, 4 runs (107 to 108 atoms): 364 to 1,450 s each on 8 vCPUs (AMD EPYC, Intel Xeon).", "RPBE single point, with a search for lower electronic states, in the DFT code, 4 runs (107 to 108 atoms): 389 to 815 s each on 8 vCPUs (AMD EPYC, Intel Xeon).", "r²SCAN single point, with a search for lower electronic states, in the DFT code (108 atoms): 371 s on 16 vCPUs (AMD EPYC)."]}